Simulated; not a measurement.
{"formula": "Ra2CdReO6", "space_group": "Fm-3m", "property": "magnetic ground state among collinear orders", "method": {"name": "r²SCAN", "program": "dft", "known_error": "On insulators without a U in our tests, it told rightly whether a magnet has a net moment or is an antiferromagnet in 124 of 135, missed measured ordered moments by 0.4 μB on average, and gave an order to 9 of 22 that really have none."}, "notes": ["The moments are spins alone, and a site's is that within a sphere whose radius is about 0.4 of its atom's shortest bond. That holds only a third to three quarters of a 4d or 5d ion's spin.", "The values with spin–orbit coupling rest on a further run, with no atom moved and the spins started along c. All the others leave it out.", "Nearly all the compounds of Ra from which the hull is built are copies of like elements' compounds, so a missing competing phase is likelier than usual.", "The magnetic orders were compared without spin–orbit coupling, which is strong on Re, and can change which is lowest."], "caution": "Some of these results are doubtful; see the notes after them.", "values": {"magnetic_order": "ferromagnetic", "kind_of_order_is_decided_in_this_method": true, "net_moment_μB_per_formula_unit": 1.0, "magnetisation_T": 0.078, "site_moments_μB": {"Re": 0.45}, "with_spin_orbit": {"sizes_of_spin_moments_μB": {"Re": 0.43}, "net_spin_moment_μB_per_formula_unit": 0.95}, "without_it_on_the_same_k_points": {"sizes_of_spin_moments_μB": {"Re": 0.45}, "net_spin_moment_μB_per_formula_unit": 1.0}, "list_of_orders": [{"order": "parallel spins", "energy_meV_per_magnetic_atom": 0}, {"order": "spins opposed in 1/3 of the Re–Re pairs at 5.95 Å", "energy_meV_per_magnetic_atom": 10.4}, {"order": "spins opposed in 2/3 of the Re–Re pairs at 5.95 Å", "energy_meV_per_magnetic_atom": 17.2}, {"order": "spins opposed in all of the Re–Re pairs at 5.95 Å", "energy_meV_per_magnetic_atom": 69}]}, "structure": {"cell": {"a": 8.435}, "sites": [["Ra", "8c", 0.25, 0.25, 0.25], ["Cd", "4a", 0, 0, 0], ["Re", "4b", 0.5, 0.5, 0.5], ["O", "24e", 0.2718, 0, 0]], "relaxed_in": "r²SCAN", "starting_structure": "a guess, made by putting other elements into another crystal's structure, with its cell estimated from like compounds, by learned potentials and a fit to DFT's volumes"}, "ground_state": {"method": "r²SCAN", "program": "dft", "energy_above_hull_meV_per_atom": 0}, "notes_on_the_results": {"notes": ["By their coarse meshes of k-points, the list's energies can be several meV off.", "This is the lowest state found from 13 collinear starts. The list's distances and energies, per Re, are from rougher runs with fewer k-points, on one structure close to the final one. With the two compared states relaxed and with the full k-points, the best other state lies 10.3 meV per Re higher.", "Parallel spins gain 14.2 meV per Re on leaving the crystal's symmetry, under which the electrons share a degenerate level's orbitals equally. That comes from filling some of those orbitals rather than others, together with the distortion, and mostly from the filling if the atoms hardly move.", "A distortion to a lower symmetry strains the crystal by up to 0.4% and shifts atoms by up to 0.02 Å, which is averaged out in the structure that is given.", "Without a U, the gap in r²SCAN of a compound with moments on an open d shell can be several times too narrow."]}}